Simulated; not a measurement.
{"formula": "Y5RhGa2", "space_group": "Pbam", "property": "orbital make-up of the electronic states", "method": {"name": "r²SCAN, with Löwdin's projections of the states", "program": "our DFT code", "known_error": "In our tests on 61 crystals, our DFT code and VASP agreed within 0.05 eV on a centre and 1 point on a share nine times in ten, but another choice of orbitals often changes a share by 10 to 60% of itself, and typically moves a centre by 0.1 eV, or by 0.3 for an early metal's d and 0.7 for a metal's p."}, "notes": ["Our DFT code projects the states on free atoms' orbitals, made orthogonal by Löwdin's method, and our own script averages over energy, so counts and shares are approximate.", "A shell's centre is the mean energy of the middle 80% of its filled states, over all its element's atoms, and its marks are the means around their 10% and 90% points. Its count includes its share of the bonds, so a formally empty shell has one too.", "Energies are from the Fermi level, and states are counted down to −12 eV, or −17 for Y 4d, Ga 4s and Ga 4p. A shell may have gaps between its marks, so its centre is a mean and needn't be a level. Weight in a distant band can pull a mark far out, and the centre too.", "Densities of states are of both spins, and are converged to about 5%, except beside narrow peaks and in dips. Those at the Fermi level are averaged over about 0.1 eV, so beside a steep edge they take in its tail.", "The rest of the states lies in shells that aren't named, such as most elements' outer s, or in no orbital, as between the atoms. Most metals' empty p shells aren't projected on, so their neighbours' counts and shares take in part of that weight.", "The d shell of Y is wide enough to take in part of the neighbours' states, so its weight in the filled states and at the Fermi level can be too high."], "structure": {"cell": {"a": 7.378, "b": 12.001, "c": 4.563}, "sites": [["Y", "2a", 0, 0, 0], ["Y", "4g", 0.1455, 0.2909, 0], ["Y", "4h", 0.1864, 0.5805, 0.5], ["Rh", "2c", 0, 0.5, 0], ["Ga", "4h", 0.0743, 0.8335, 0.5]], "relaxed_in": "r²SCAN", "starting_structure": "a guess, made by putting other elements into a known structure and scaling its cell"}, "values": {"filled_shells": {"Y 4d": {"electrons_per_atom": 1.9, "centre_eV": -1.66, "lower_mark_eV": -4.3, "upper_mark_eV": -0.3}, "Rh 4d": {"electrons_per_atom": 8.4, "centre_eV": -2.83, "lower_mark_eV": -3.2, "upper_mark_eV": -2.2}, "Ga 4s": {"electrons_per_atom": 1.2, "centre_eV": -6.11, "lower_mark_eV": -6.8, "upper_mark_eV": -4.3}, "Ga 4p": {"electrons_per_atom": 2.6, "centre_eV": -1.43, "lower_mark_eV": -3.1, "upper_mark_eV": -0.4}}, "states_at_the_fermi_level_per_eV_per_atom": 0.68, "mean_states_per_eV_per_atom_in_ranges_from_the_fermi_level": {"−1.5 to 0 eV": 0.79, "−0.3 to 0 eV": 0.69, "0 to 0.3 eV": 0.72, "0 to 1.5 eV": 0.86}, "shares_at_the_fermi_level_percent": {"Y 4d": 61, "Ga 4p": 23, "Rh 4d": 3, "Ga 4s": 1, "the rest": 12}, "states_at_the_fermi_level_per_eV_per_atom_of_its_element": {"Y 4d": 0.66, "Rh 4d": 0.17, "Ga 4s": 0.014, "Ga 4p": 0.62}}, "ground_state": {"method": "r²SCAN", "program": "our DFT code", "energy_above_hull_meV_per_atom": 30, "magnetic_order": "none"}, "notes_on_the_results": {"notes": ["Within 1.5 eV of the Fermi level the density of states, per eV and atom and averaged over about 0.1 eV, is highest (1.04) at +1.45 eV. Within 1.5 eV of the Fermi level it is lowest (0.51) at the lower end of that range."]}, "run_times": {"this_property": ["Our DFT code, r²SCAN single point with density of states (16 atoms, 120 k-points, 810-point k-mesh for the density of states): 78 s on 16 vCPUs (Intel Xeon)."]}}